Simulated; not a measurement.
{"reaction": "SiHF3 + H → SiF3 + H2", "what": "Abstraction in the gas: H takes H from Si.", "about": "One reaction of two uncharged molecules in the gas. The first is a precursor for atomic layer or chemical vapour deposition, a fragment of one or the product of its earlier exchanges, and the other a co-reactant, etchant, by-product or radical that it may meet. Such reactions run where doses overlap, and are only analogues of those on a surface. The reaction was listed by rule, so the same pair may react faster in another way, and its molecules may never have been made. Each is taken as a monomer, though some, such as BH3 and many of Al's, dimerise. Formulas show which atoms are joined, and no multiple bonds.", "method": {"program": "PySCF 2.15.1, in Gaussian basis sets with density fitting. Elements beyond Kr have scalar-relativistic core potentials, and lighter ones no relativity.", "search": "The learned potential OrbMol-v2 searched each molecule's shapes, conformers and spins. It sought the path from random guesses with the bonds half made, and by drawing the free molecules together, and followed each saddle down on both sides. Isomers of one complex are taken to interconvert freely.", "structures": "The lowest few forms of each molecule and the lowest path's saddles were relaxed in ωB97X-D3(BJ), in def2-TZVP with def2-SVP on C and H. So were that path's intermediates, and the reactants' complex and the deepest one where the potential binds them by over 34 kJ/mol, in one whole spin. That functional also gave the harmonic vibrations (by finite differences), the dipoles, the Mayer bond orders and the Hirshfeld charges, whose free atoms are spherical, spin-restricted Hartree–Fock ones.", "energies": "Single points on those structures in def2-TZVPD, with no counterpoise correction. ωB97M-V is the main method, and each molecule has the spin that is lowest in it. Open shells are unrestricted, and so is a singlet saddle, pair's complex or molecule with a partly filled d shell, where ωB97X-D3(BJ) finds that lower. Those states were tested for stability only in that functional, from which the others start. The d⁰ molecules of Cr, Ru and Os were tested too, unless a doubt says otherwise, but are taken as open shells only where all four functionals prefer that by 8 kJ/mol or more, since exact exchange favours it. Other singlet molecules are restricted and untested. r²SCAN has no exact exchange, and usually puts barriers too low. Spin–orbit coupling is left out, but for the levels of free O, OH and halogen atoms, which are from separate first-order PBE0 runs in our DFT code.", "CCSD(T)": "On restricted Hartree–Fock orbitals with a frozen core, in def2-TZVPP, plus MP2's change on going to def2-QZVPP. It isn't extrapolated to a complete basis. Transition metals' outer s and p shells, and the d shells of Ga to Br and In to I, are correlated in these valence bases with no counterpoise correction, which overbinds their saddles and complexes (by up to 26 kJ/mol, or 39%, in a few tests in MP2).", "thermal_terms": "Ideal gases at 1 bar, of rigid rotors with unscaled harmonic vibrations, each in one conformer. The entropy of modes under about 100 cm⁻¹ is damped by Grimme's formula. All the methods share these terms.", "rates": "Transition-state theory from the free reactants over each saddle, with Eckart's tunnelling. That is in series with their meeting, as hard spheres 5 Å across, and with the products' parting, by detailed balance with such a meeting (or for a single product, with its falling apart at kT/h). They're forward rates, in the limit of high pressure, with any complex in a steady state. An error of 10 kJ/mol changes one eightfold at 300 °C. The shared entropies' error can be tenfold too, and isn't in the spread."}, "known_errors": ["Against measurements on small molecules, ωB97M-V missed three of our five marks. Its reaction enthalpies are off by 7 kJ/mol on average (8%) in 27 cases with no transition metal, which passed, and by 20 (24%) in 14 with one, which missed. Its 16 rates of abstraction are off threefold on average, which passed. Its 12 other rates are off twentyfold, and their changes between like cases by 106%, which missed. The worst are its only two of transition metals: Ti(NMe2)4 with NH3 is ten million times too slow, for no known reason, and Fe(CO)4 with H2, which changes spin, 20,000 times too fast. Its 20 activation energies are off by 7 kJ/mol (42%), which missed. In that order CCSD(T), which lacks that Ti case, is off by 6%, 16%, elevenfold, eightfold and 21%. Four more cases have no calculated rate. Nearly all the rates are of silanes and germanes, and none is of Mo, W, Ru, Rh or Ir, nor of an exchange between centres, a silylation, an addition to an oxo or a transfer of O.", "In 47 random cases with a rate, most of them small, a separate search from other random starts gave one over ten times higher in 1 (2%), by 300,000 times, and over ten times lower in 2.", "DFT refines only the potential's lowest saddle for a stage, unless that fails. "], "molecules": {"SiHF3": {"spin": "singlet", "reacting_bonds": ["Si–H 1.46 Å, order 0.97"], "charges_e": ["Si +0.61"], "dipole_D": 1.33, "symmetry_number": 3}, "H": {"spin": "doublet", "dipole_D": 0.0, "symmetry_number": 1}, "SiF3": {"spin": "doublet", "dipole_D": 1.17, "symmetry_number": 3}, "H2": {"spin": "singlet", "reacting_bonds": ["H–H 0.76 Å, order 1.00"], "dipole_D": 0.0, "symmetry_number": 2}}, "reaction_enthalpy_at_298_K_kJ_mol": {"ωB97M-V": -8.9, "PW6B95-D3(BJ)": -18.7, "PBE0-D3(BJ)": -16.3, "r²SCAN-D4": -29.1, "CCSD(T)": -11.5, "range": "20.2 kJ/mol, 120% of their mean size", "signs": "agree"}, "of_which_zero_point_kJ_mol": 1.3, "reaction_entropy_at_298_K_J_mol_K": 21.0, "ωB97M-V_reaction_free_energy_at_1_bar_kJ_mol": {"100 °C": -16.8, "200 °C": -19.0, "300 °C": -21.1, "400 °C": -23.2}, "paths": [{"whole_spin": "doublet", "tries": 216, "path": "The lowest found. A lower one may exist.", "stages": [{"saddle_between": "the reactants' complex and the products' complex, by descents in DFT", "imaginary_mode_cm-1": "1337i", "enthalpy_over_the_free_reactants_at_298_K_kJ_mol": {"ωB97M-V": 29.1, "PW6B95-D3(BJ)": 19.5, "PBE0-D3(BJ)": 13.9, "r²SCAN-D4": 2.1, "CCSD(T)": 34.8, "range": "32.7 kJ/mol, 164% of their mean size", "signs": "agree"}, "of_which_zero_point_kJ_mol": -4.3, "entropy_at_298_K_J_mol_K": -86.4, "parting": ["Si–H 1.65 Å, order 0.64"], "forming": ["H–H 1.04 Å, order 0.33"], "charge_on_the_first_reactants_atoms_e": 0.0, "spin_on_them": 0.47, "structure_Å": "F 0.00 0.00 0.00; Si 0.68 1.17 0.82; H 1.60 0.57 2.05; F 1.57 2.02 -0.18; F -0.46 2.11 1.38; H 2.17 0.20 2.83"}]}], "rates": {"°C": [100, 200, 300, 400], "log10_rate_constant_cm3_per_molecule_and_s": {"ωB97M-V": [-14.5, -13.6, -13.0, -12.6], "PW6B95-D3(BJ)": [-13.2, -12.6, -12.2, -11.8], "PBE0-D3(BJ)": [-12.4, -12.0, -11.7, -11.4], "r²SCAN-D4": [-11.0, -10.8, -10.7, -10.6], "CCSD(T)": [-15.3, -14.3, -13.6, -13.0], "range": [4.3, 3.5, 2.9, 2.4]}, "ωB97M-V_log10_chance_per_collision": [-5.8, -5.0, -4.5, -4.1], "ωB97M-V_limited_at_300_°C_by": "a saddle", "ωB97M-V_tunnelling_factor_at_the_highest_saddle": [3.4, 2.1, 1.7, 1.5]}, "run_times": ["search over shapes, conformers and spins, with the learned potential OrbMol-v2, 3 runs (2 to 5 atoms): 10 to 12 s each on 4 vCPUs (Intel Xeon).", "ωB97X-D3(BJ) relaxations and vibrations, and single points in four functionals, in PySCF, 4 runs (1 to 5 atoms): 3 to 96 s each on 4 vCPUs (AMD EPYC).", "search for a reaction's path, with the learned potential OrbMol-v2, 2 runs (6 atoms): 104 to 112 s each on 16 vCPUs (AMD EPYC, Intel Xeon).", "ωB97X-D3(BJ) saddle search and vibrations, and single points in four functionals, in PySCF (6 atoms): 369 s on 4 vCPUs (Intel Xeon).", "CCSD(T) in a triple-zeta basis, and MP2 in that and a quadruple-zeta one, in PySCF, 2 runs (4 to 6 atoms): 155 to 343 s each on 8 vCPUs (AMD EPYC, Intel Xeon).", "CCSD(T) in a triple-zeta basis, and MP2 in that and a quadruple-zeta one, in PySCF, 3 runs (1 to 5 atoms): 2 to 62 s each on 4 vCPUs (AMD EPYC)."]}